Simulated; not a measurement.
{"material": "Ia-3 La₂O₃(110) on F-43m InSb(110)", "family": "junctions of semiconductors and insulators", "design": {"substrate": "InSb", "film": "La2O3 Ia-3", "fit": 1}, "method": "One abrupt interface between two stoichiometric slabs in vacuum, at 0 K, with the film strained to the substrate. Indices are on the axes of each space group's standard setting. Each crystal was relaxed beforehand in r²SCAN+rVV10 in VASP. The learned potential PET-MAD ranked its faces and endings, and with D3 chose the arrangement, and but for magnetic metals and some other magnets set the film's thinning and inner displacements and each slab's far face, which DFT holds as they are. r²SCAN+rVV10 in our DFT code (PAW, 480 eV, dipole correction) relaxed up to 6 Å on each side of the interface, and the same atoms of each slab alone, for up to three pairs of endings. The values are those of the pair with the highest work of separation less the cost of its two cuts, which is the potential's less what the bare slabs gain in DFT. Band edges are those of the unstrained bulk crystals in HSE06, plus any spin–orbit shift from r²SCAN in VASP, lined up by the atoms' potentials in each slab's middle, and followed to the interface along any field there.", "check_against_measurements": {"summary": "The valence offsets were compared with published measurements on 103 pairs, whatever face was measured, and the conduction offsets on 40, many of them derived from measured gaps. They were 0.91 and 0.93 eV off (root mean square). Half of the valence offsets were within 0.38 eV, but 19 missed by over 1 eV, and the worst by 3.9 eV. Sorted afterwards, those with a face that is said to be made neutral by a partly filled plane, or with a warning of a field, did no better than predicting no change, and those with a gap of over 6 eV were about 1.2 eV off. The work and the dipole are unchecked. About a fifth of the library was added after this comparison: most of its magnets, ordered alloys and semimetals, every crystal of over 24 atoms, and those with Pr, Nd or a noble gas.", "properties": {"valence offset": {"bar": "missed, with a mean error in a change of 0.92 eV, against a bar of 0.35 and 1.76 for predicting no change", "least_change_taken_as_resolved": "0.95 eV"}, "conduction offset": {"bar": "missed, with a mean error in a change of 0.70 eV, against a bar of 0.35 and 1.42 for predicting no change", "least_change_taken_as_resolved": "0.95 eV"}}}, "known_limit": "Our DFT code often warns that a k-mesh, which is shifted off Γ, lacks the crystal's symmetry. For 107 bulk crystals with that warning, the HSE06 gaps were within 0.1 eV of VASP's. Its effect on the slabs is untested.", "warnings": ["Only those faces of La₂O₃ that have small cells were tried, so it may have one of lower energy.", "Nothing tests how far the two crystals would react in time, or whether this interface could be grown. Other faces, endings or oxygen contents can give very different values."], "caution": "Some of these results are doubtful; see the notes after them.", "substrate": {"formula": "InSb", "space_group": "F-43m", "lattice_lengths_A": [6.528, 6.528, 6.528], "face": "(110)", "cells_in_the_ending": 1, "outer_planes_before_relaxing": "InSb, InSb at 2.3 Å", "on_the_relaxed_bare_face": "each element's outermost atom lies at a depth of 0.0 Å for Sb and 0.8 Å for In", "hse06_gap_eV": 0.09, "r2scan_rvv10_gap_without_spin_orbit_coupling_eV": 0.09, "spin_orbit_coupling_included": true, "bare_ionisation_energy_eV": 4.59, "bare_electron_affinity_eV": 4.5}, "film": {"formula": "La2O3", "space_group": "Ia-3", "lattice_lengths_A": [11.335, 11.335, 11.335], "face": "(110)", "cells_in_the_ending": 1, "outer_planes_before_relaxing": "LaO₃, La₃O₃ at 0.4 Å, La₃O₄ at 2.2 Å, LaO₂ at 2.5 Å", "on_the_relaxed_bare_face": "each element's outermost atom lies at a depth of 0.0 Å for O and 0.1 Å for La", "note": "The lattice lengths are the unstrained crystal's, and the bare levels the strained film's.", "hse06_gap_eV": 4.91, "r2scan_rvv10_gap_without_spin_orbit_coupling_eV": 3.78, "spin_orbit_coupling_included": true, "bare_ionisation_energy_eV": 5.17, "bare_electron_affinity_eV": 0.26}, "fit": "2 cells of La₂O₃(110) on 6 of InSb(110), with [001] along [1-1-1], in 180.8 Å² and 320 atoms; the film is strained by −0.2% and −0.2% in the plane and +0.4% along its normal", "values": {"valence_offset_eV": -2.05, "conduction_offset_eV": 2.77, "work_of_separation_J_per_m2": 0.47, "shortest_distance_across_A": 2.1, "interface_dipole_eV": -1.47, "alignment": "straddling (type I), with the lower conduction edge in InSb and the higher valence edge in InSb"}, "standard_errors": {"valence_offset_eV": 0.04, "conduction_offset_eV": 0.04, "interface_dipole_eV": 0.03}, "definitions": {"valence_offset_eV": "The film's valence edge less the substrate's.", "conduction_offset_eV": "The film's conduction edge less the substrate's.", "work_of_separation_J_per_m2": "The energy to part the interface into two relaxed slabs, with the film still strained.", "shortest_distance_across_A": "The shortest distance between an atom of the substrate and one of the film.", "interface_dipole_eV": "How far joining raises the film's levels against the substrate's, from where a common vacuum level puts them.", "standard_errors": "Rough allowances for tied endings, a field in a slab, charge in r²SCAN's bands or a semimetal's gap on the k-mesh. They aren't statistical, and leave out the method's own error."}, "search": ["the learned potential PET-MAD, with D3's dispersion, relaxed 64 placings of 2 pairs of endings, and has a work of separation of 0.56 J/m² for this one", "InSb ends, before relaxing and in one cell of its face, in InSb, InSb at 2.3 Å", "La₂O₃ ends, before relaxing and in one cell of its face, in LaO₃, La₃O₃ at 0.4 Å, La₃O₄ at 2.2 Å, LaO₂ at 2.5 Å"], "other_endings": ["in the same DFT with La₂O₃ ending in La₃O₄, LaO₂ at 0.4 Å, LaO₃ at 2.0 Å, La₃O₃ at 2.4 Å, which ranks 0.01 J/m² behind: valence offset −1.98 eV, conduction offset +2.84 eV, dipole −1.53 eV and work of separation 0.46 J/m², with a bare ionisation energy of 5.04 eV for La₂O₃ and O–In nearest across (its joined cell's furthest atom, of O, moved 1.15 Å)", "another pair of endings ties with the first, in this ranking or in the potential's alone, so its values could have come first"], "bonding": "shortest distance across 2.10 Å (O–In, the film's atom first); contacts within 1.17 times their covalent radii and 0.7 Å of both atoms' shortest: O–In 1.1 per nm² at 2.10–2.11 Å, La–Sb 4.4 per nm² at 3.33–3.87 Å, La–In 1.1 per nm² at 3.62–3.84 Å", "structure": {"cell_A": [[9.231, 6.528, 0.0], [-9.231, 13.055, 0.0], [0.0, 0.0, 56.0]], "symbols": "In Sb In Sb In Sb In Sb In Sb In Sb In Sb In Sb In Sb In Sb In Sb In Sb In Sb In Sb In Sb In Sb In Sb In Sb In Sb In Sb In Sb In Sb In Sb In Sb In Sb In Sb In Sb In Sb In Sb In Sb In Sb In Sb In Sb In Sb In Sb In Sb In Sb In Sb In Sb In Sb In Sb In Sb In Sb In Sb In Sb In Sb In Sb In Sb In Sb In Sb In Sb In Sb In Sb In Sb In Sb In Sb In Sb In Sb In Sb In Sb La O O O La La O O O La O La O O La La O O La O La O O O La La O O O La O La O O La La O O La O La O O O La La O O O La O La O O La La O O La O La O O O La La O O O La O La O O La La O O La O La O O O La La O O O La O La O O La La O O La O La O O O La La O O O La O La O O La La O O La O La O O O La La O O O La O La O O La La O O La O La O O O La La O O O La O La O O La La O O La O La O O O La La O O O La O La O O La La O O La O La O O O La La O O O La O La O O La La O O La O", "substrate_atoms": 120, "positions_from_the_learned_potential_A": [[-2.31, 10.26, 7.78], [-4.62, 11.63, 6.97], [4.62, 13.0, 9.47], [-2.3, 8.11, 9.56], [-2.31, 9.79, 11.84], [-4.62, 11.42, 11.84], [-4.62, 6.53, 14.14], [-2.31, 8.16, 14.14], [-2.31, 9.79, 16.45], [-4.62, 11.42, 16.45], [-4.62, 6.53, 18.76], [-2.31, 8.16, 18.76], [-2.31, 9.79, 21.07], [-4.62, 11.42, 21.07], [-4.62, 6.53, 23.38], [-2.31, 8.16, 23.38], [-2.34, 9.71, 25.7], [-4.66, 11.3, 25.57], [-4.62, 6.9, 28.16], [-2.23, 8.39, 28.19], [-2.31, 16.79, 7.78], [4.62, 5.1, 6.97], [-4.61, 13.0, 9.47], [-2.3, 14.64, 9.56], [-2.31, 16.32, 11.84], [4.62, 4.9, 11.84], [-4.62, 13.06, 14.14], [-2.31, 14.69, 14.14], [-2.31, 16.32, 16.45], [4.62, 4.9, 16.45], [-4.62, 13.06, 18.76], [-2.31, 14.69, 18.76], [-2.31, 16.32, 21.07], [4.62, 4.9, 21.07], [-4.62, 13.06, 23.38], [-2.31, 14.69, 23.38], [-2.29, 16.29, 25.74], [4.6, 4.83, 25.67], [-4.62, 13.48, 27.24], [-2.28, 14.71, 28.19], [2.3, 3.73, 7.78], [0.0, 5.1, 6.97], [0.01, 19.53, 9.47], [-6.92, 14.64, 9.56], [2.31, 3.26, 11.84], [-0.0, 4.9, 11.84], [0.0, 0.0, 14.14], [2.31, 1.63, 14.14], [2.31, 3.26, 16.45], [-0.0, 4.9, 16.45], [0.0, 0.0, 18.76], [-6.92, 14.69, 18.76], [2.31, 3.26, 21.07], [-0.0, 4.9, 21.07], [0.0, 0.0, 23.38], [2.31, 1.63, 23.38], [2.3, 3.17, 25.73], [-0.01, 4.82, 25.62], [9.19, 6.57, 28.23], [2.3, 1.72, 28.16], [2.3, 10.26, 7.78], [0.0, 11.63, 6.97], [0.01, 6.47, 9.47], [2.31, 8.11, 9.56], [2.31, 9.79, 11.84], [-0.0, 11.42, 11.84], [0.0, 6.53, 14.14], [2.31, 8.16, 14.14], [2.31, 9.79, 16.45], [-0.0, 11.42, 16.45], [0.0, 6.53, 18.76], [2.31, 8.16, 18.76], [2.31, 9.79, 21.07], [-0.0, 11.42, 21.07], [0.0, 6.53, 23.38], [2.31, 8.16, 23.38], [2.41, 9.77, 25.72], [0.01, 11.25, 25.54], [0.04, 7.01, 27.3], [2.3, 8.35, 28.22], [-6.93, 10.26, 7.78], [0.0, 18.15, 6.97], [0.01, 13.0, 9.47], [2.31, 14.64, 9.56], [-6.92, 9.79, 11.84], [0.0, 17.95, 11.84], [0.0, 13.06, 14.14], [2.31, 14.69, 14.14], [-6.92, 9.79, 16.45], [0.0, 17.95, 16.45], [0.0, 13.06, 18.76], [2.31, 14.69, 18.76], [-6.92, 9.79, 21.07], [0.0, 17.95, 21.07], [0.0, 13.06, 23.38], [2.31, 14.69, 23.38], [2.15, 16.36, 25.6], [-0.08, 18.06, 25.8], [-0.0, 13.39, 27.26], [2.15, 14.95, 28.0], [-2.31, 3.73, 7.78], [4.62, 11.63, 6.97], [4.62, 6.47, 9.47], [6.93, 8.11, 9.56], [6.92, 9.79, 11.84], [4.62, 11.42, 11.84], [4.62, 6.53, 14.14], [6.92, 8.16, 14.14], [-2.31, 3.26, 16.45], [4.62, 11.42, 16.45], [4.62, 6.53, 18.76], [6.92, 8.16, 18.76], [6.92, 9.79, 21.07], [4.62, 11.42, 21.07], [4.62, 6.53, 23.38], [6.92, 8.16, 23.38], [6.81, 9.85, 25.63], [4.59, 11.58, 25.86], [4.6, 6.96, 27.46], [6.92, 8.42, 28.06], [-1.25, 4.08, 49.03], [1.69, 8.07, 48.94], [3.3, 14.3, 48.97], [-1.32, 6.41, 48.85], [-3.66, 6.92, 48.79], [-8.26, 13.45, 48.82], [-3.34, 9.14, 48.54], [5.82, 10.92, 48.63], [-0.88, 1.78, 48.74], [-5.58, 10.06, 48.62], [-6.92, 14.45, 47.3], [0.2, 6.96, 47.23], [0.0, 4.44, 47.14], [4.78, 8.17, 47.0], [6.97, 7.17, 47.0], [2.37, 13.61, 46.94], [-0.03, 9.36, 46.91], [-4.5, 6.48, 46.67], [4.58, 10.51, 46.68], [2.5, 16.01, 46.66], [-8.14, 13.82, 45.11], [-3.38, 9.31, 45.07], [-0.88, 6.55, 45.09], [8.03, 8.2, 44.97], [-0.82, 4.04, 44.91], [-5.43, 10.54, 44.91], [6.07, 10.97, 44.83], [1.5, 3.08, 44.77], [3.27, 9.63, 44.75], [-3.24, 6.95, 44.7], [2.38, 6.36, 43.22], [-2.1, 10.2, 43.15], [-8.92, 12.79, 43.13], [4.41, 12.79, 43.01], [0.08, 7.11, 42.92], [4.7, 10.38, 42.92], [4.99, 7.96, 42.84], [-0.15, 4.69, 42.71], [2.26, 4.02, 42.69], [-2.22, 7.86, 42.62], [-5.81, 10.55, 41.14], [-3.13, 4.59, 41.06], [7.89, 7.85, 41.05], [3.34, 9.78, 40.99], [-8.26, 13.45, 40.91], [-3.64, 6.93, 40.91], [1.38, 2.76, 40.84], [1.07, 7.7, 40.77], [-5.68, 8.19, 40.75], [-0.95, 3.67, 40.68], [-2.29, 7.96, 39.2], [4.81, 10.2, 39.13], [-4.58, 10.96, 39.11], [0.2, 4.93, 38.99], [2.39, 13.64, 38.9], [7.0, 7.11, 38.9], [4.57, 12.56, 38.82], [-9.1, 13.05, 38.69], [-0.03, 7.29, 38.67], [7.07, 9.53, 38.6], [-3.51, 7.29, 37.12], [1.23, 2.77, 37.04], [3.71, 9.79, 37.03], [3.4, 14.72, 36.97], [-5.42, 10.57, 36.89], [-0.82, 4.03, 36.89], [1.44, 7.71, 36.82], [-3.11, 9.63, 36.75], [-1.32, 6.38, 36.73], [-7.87, 13.46, 36.66], [6.99, 9.67, 35.18], [2.55, 13.47, 35.1], [-4.22, 6.31, 35.04], [-0.24, 9.53, 35.0], [4.69, 10.41, 34.84], [0.06, 7.11, 34.89], [0.36, 4.69, 34.82], [-4.79, 11.2, 34.69], [6.89, 7.34, 34.71], [2.41, 11.13, 34.66], [-1.17, 4.06, 33.04], [1.47, 7.83, 33.08], [3.38, 14.29, 33.0], [-1.29, 6.52, 32.98], [-3.61, 6.93, 32.76], [-8.19, 13.5, 32.86], [-3.22, 9.33, 32.68], [5.66, 11.05, 32.63], [-1.07, 1.61, 32.65], [-5.54, 10.29, 32.52], [-6.68, 14.54, 31.56], [0.31, 6.94, 31.14], [0.21, 4.52, 31.32], [5.01, 8.32, 31.31], [-2.17, 10.48, 30.97], [2.32, 13.59, 31.02], [-0.32, 9.19, 31.16], [4.63, 12.85, 30.24], [4.51, 10.47, 30.66], [2.37, 15.94, 30.92], [-1.25, 13.87, 49.03], [-7.54, 11.33, 48.94], [3.3, 4.51, 48.97], [-1.32, 16.2, 48.85], [-3.66, 16.71, 48.79], [0.97, 10.19, 48.82], [5.89, 5.88, 48.54], [-3.41, 14.18, 48.63], [-0.88, 11.57, 48.74], [3.65, 6.8, 48.62], [2.31, 11.18, 47.3], [0.2, 16.75, 47.23], [0.0, 14.24, 47.14], [-4.46, 11.43, 47.0], [-2.26, 10.44, 47.0], [2.37, 3.82, 46.94], [-0.03, 19.15, 46.91], [-4.5, 16.27, 46.67], [-4.65, 13.77, 46.68], [2.5, 6.22, 46.66], [1.09, 10.55, 45.11], [5.86, 6.05, 45.07], [-0.88, 16.34, 45.09], [-1.2, 11.47, 44.97], [-0.82, 13.83, 44.91], [3.8, 7.27, 44.91], [-3.17, 14.23, 44.83], [1.5, 12.87, 44.77], [-5.96, 12.89, 44.75], [-3.24, 16.74, 44.7], [2.38, 16.16, 43.22], [7.13, 6.94, 43.15], [0.31, 9.53, 43.13], [-4.83, 16.06, 43.01], [0.08, 16.9, 42.92], [-4.53, 13.64, 42.92], [-4.25, 11.23, 42.84], [-0.15, 14.48, 42.71], [2.26, 13.81, 42.69], [-2.22, 17.65, 42.62], [3.42, 7.29, 41.14], [-3.13, 14.38, 41.06], [-1.34, 11.11, 41.05], [-5.89, 13.04, 40.99], [0.97, 10.18, 40.91], [-3.64, 16.72, 40.91], [1.38, 12.55, 40.84], [1.07, 17.49, 40.77], [3.55, 4.93, 40.75], [-0.95, 13.46, 40.68], [-2.29, 17.75, 39.2], [-4.42, 13.46, 39.13], [4.65, 7.7, 39.11], [0.2, 14.72, 38.99], [2.39, 3.85, 38.9], [-2.23, 10.38, 38.9], [-4.66, 15.82, 38.82], [0.13, 9.78, 38.69], [-0.03, 17.08, 38.67], [-2.16, 12.79, 38.6], [-3.51, 17.08, 37.12], [1.23, 12.56, 37.04], [-5.53, 13.05, 37.03], [3.4, 4.93, 36.97], [3.81, 7.3, 36.89], [-0.82, 13.82, 36.89], [1.44, 17.5, 36.82], [6.12, 6.37, 36.75], [-1.32, 16.17, 36.73], [1.36, 10.2, 36.66], [-2.24, 12.86, 35.25], [2.51, 3.67, 35.12], [-4.34, 16.0, 35.2], [-0.21, 19.34, 34.98], [-4.54, 13.62, 34.9], [0.11, 16.93, 34.85], [0.43, 14.52, 34.84], [4.5, 8.0, 34.73], [-2.38, 10.54, 34.66], [-6.87, 14.34, 34.62], [-1.17, 13.85, 33.15], [-7.81, 11.2, 32.93], [3.33, 4.61, 33.14], [-1.21, 16.34, 32.94], [-3.6, 16.75, 32.98], [0.96, 10.18, 32.85], [6.06, 6.05, 32.88], [-3.5, 14.29, 32.85], [-1.11, 11.49, 32.75], [3.66, 6.97, 32.68], [2.57, 11.18, 31.49], [0.24, 16.6, 31.01], [0.13, 14.2, 31.3], [-4.21, 11.69, 31.16], [6.93, 7.08, 31.04], [2.47, 3.93, 30.96], [-0.37, 18.87, 30.21], [-4.44, 16.34, 30.93], [-4.61, 14.01, 30.84], [2.47, 6.23, 30.82]], "relaxed_positions_A": [[-2.31, 10.26, 7.78], [-4.62, 11.63, 6.97], [4.62, 13.0, 9.47], [-2.3, 8.11, 9.56], [-2.31, 9.79, 11.84], [-4.62, 11.42, 11.84], [-4.62, 6.53, 14.14], [-2.31, 8.16, 14.14], [-2.31, 9.79, 16.45], [-4.62, 11.42, 16.45], [-4.62, 6.53, 18.76], [-2.31, 8.16, 18.76], [-2.31, 9.79, 21.07], [-4.62, 11.42, 21.07], [-4.62, 6.53, 23.38], [-2.31, 8.16, 23.38], [-2.3, 9.72, 25.71], [-4.65, 11.3, 25.58], [-4.63, 6.92, 28.14], [-2.23, 8.38, 28.18], [-2.31, 16.79, 7.78], [4.62, 5.1, 6.97], [-4.61, 13.0, 9.47], [-2.3, 14.64, 9.56], [-2.31, 16.32, 11.84], [4.62, 4.9, 11.84], [-4.62, 13.06, 14.14], [-2.31, 14.69, 14.14], [-2.31, 16.32, 16.45], [4.62, 4.9, 16.45], [-4.62, 13.06, 18.76], [-2.31, 14.69, 18.76], [-2.31, 16.32, 21.07], [4.62, 4.9, 21.07], [-4.62, 13.06, 23.38], [-2.31, 14.69, 23.38], [-2.29, 16.31, 25.73], [4.6, 4.87, 25.7], [-4.61, 13.48, 27.27], [-2.3, 14.82, 28.19], [2.3, 3.73, 7.78], [0.0, 5.1, 6.97], [0.01, 19.53, 9.47], [-6.92, 14.64, 9.56], [2.31, 3.26, 11.84], [0.0, 4.9, 11.84], [0.0, 0.0, 14.14], [2.31, 1.63, 14.14], [2.31, 3.26, 16.45], [0.0, 4.9, 16.45], [0.0, 0.0, 18.76], [-6.92, 14.69, 18.76], [2.31, 3.26, 21.07], [0.0, 4.9, 21.07], [0.0, 0.0, 23.38], [2.31, 1.63, 23.38], [2.31, 3.18, 25.74], [0.01, 4.83, 25.64], [9.17, 6.62, 28.22], [2.29, 1.73, 28.16], [2.3, 10.26, 7.78], [0.0, 11.63, 6.97], [0.01, 6.47, 9.47], [2.31, 8.11, 9.56], [2.31, 9.79, 11.84], [0.0, 11.42, 11.84], [0.0, 6.53, 14.14], [2.31, 8.16, 14.14], [2.31, 9.79, 16.45], [0.0, 11.42, 16.45], [0.0, 6.53, 18.76], [2.31, 8.16, 18.76], [2.31, 9.79, 21.07], [0.0, 11.42, 21.07], [0.0, 6.53, 23.38], [2.31, 8.16, 23.38], [2.41, 9.76, 25.75], [0.02, 11.3, 25.59], [0.07, 7.01, 27.36], [2.31, 8.42, 28.28], [-6.93, 10.26, 7.78], [0.0, 18.15, 6.97], [0.01, 13.0, 9.47], [2.31, 14.64, 9.56], [-6.92, 9.79, 11.84], [0.0, 17.95, 11.84], [0.0, 13.06, 14.14], [2.31, 14.69, 14.14], [-6.92, 9.79, 16.45], [0.0, 17.95, 16.45], [0.0, 13.06, 18.76], [2.31, 14.69, 18.76], [-6.92, 9.79, 21.07], [0.0, 17.95, 21.07], [0.0, 13.06, 23.38], [2.31, 14.69, 23.38], [2.15, 16.37, 25.6], [-0.08, 18.07, 25.8], [-0.01, 13.48, 27.29], [2.17, 15.02, 28.03], [-2.31, 3.73, 7.78], [4.62, 11.63, 6.97], [4.62, 6.47, 9.47], [6.93, 8.11, 9.56], [6.92, 9.79, 11.84], [4.62, 11.42, 11.84], [4.62, 6.53, 14.14], [6.92, 8.16, 14.14], [-2.31, 3.26, 16.45], [4.62, 11.42, 16.45], [4.62, 6.53, 18.76], [6.92, 8.16, 18.76], [6.92, 9.79, 21.07], [4.62, 11.42, 21.07], [4.62, 6.53, 23.38], [6.92, 8.16, 23.38], [6.82, 9.86, 25.64], [4.58, 11.58, 25.84], [4.6, 7.01, 27.54], [6.93, 8.51, 28.09], [-1.23, 4.07, 49.09], [1.71, 8.06, 49.0], [3.33, 14.3, 49.03], [-1.3, 6.41, 48.91], [-3.64, 6.91, 48.85], [-8.24, 13.45, 48.88], [-3.32, 9.14, 48.59], [5.85, 10.91, 48.69], [-0.86, 1.78, 48.8], [-5.56, 10.06, 48.68], [-6.9, 14.44, 47.36], [0.22, 6.96, 47.29], [0.03, 4.44, 47.2], [4.8, 8.16, 47.06], [7.0, 7.17, 47.06], [2.4, 13.61, 47.0], [-0.01, 9.35, 46.96], [-4.47, 6.48, 46.73], [4.6, 10.51, 46.74], [2.52, 16.0, 46.72], [-8.12, 13.81, 45.17], [-3.35, 9.31, 45.13], [-0.86, 6.55, 45.14], [8.05, 8.2, 45.03], [-0.8, 4.04, 44.97], [-5.4, 10.53, 44.97], [6.09, 10.96, 44.89], [1.52, 3.07, 44.83], [3.3, 9.62, 44.81], [-3.21, 6.95, 44.76], [2.4, 6.36, 43.28], [-2.08, 10.2, 43.21], [-8.9, 12.79, 43.19], [4.43, 12.79, 43.07], [0.1, 7.11, 42.98], [4.72, 10.37, 42.98], [5.01, 7.96, 42.9], [-0.13, 4.69, 42.77], [2.28, 4.01, 42.75], [-2.2, 7.85, 42.68], [-5.79, 10.55, 41.2], [-3.11, 4.58, 41.12], [7.91, 7.84, 41.11], [3.36, 9.78, 41.04], [-8.24, 13.44, 40.97], [-3.62, 6.93, 40.97], [1.4, 2.76, 40.9], [1.1, 7.7, 40.83], [-5.66, 8.18, 40.81], [-0.93, 3.67, 40.74], [-2.27, 7.96, 39.26], [4.84, 10.19, 39.19], [-4.56, 10.96, 39.17], [0.23, 4.92, 39.05], [2.41, 13.63, 38.96], [7.03, 7.11, 38.96], [4.59, 12.56, 38.88], [-9.08, 13.04, 38.74], [-0.01, 7.29, 38.73], [7.09, 9.52, 38.66], [-3.48, 7.28, 37.18], [1.25, 2.77, 37.1], [3.73, 9.79, 37.09], [3.42, 14.72, 37.03], [-5.4, 10.56, 36.95], [-0.79, 4.03, 36.95], [1.46, 7.7, 36.88], [-3.09, 9.63, 36.81], [-1.3, 6.37, 36.79], [-7.85, 13.46, 36.72], [7.0, 9.64, 35.21], [2.57, 13.46, 35.17], [-4.21, 6.29, 35.08], [-0.21, 9.52, 35.03], [4.69, 10.37, 34.89], [0.09, 7.1, 34.95], [0.38, 4.68, 34.87], [-4.77, 11.19, 34.72], [6.89, 7.31, 34.76], [2.42, 11.12, 34.69], [-1.15, 4.05, 33.1], [1.49, 7.8, 33.08], [3.39, 14.28, 33.03], [-1.28, 6.49, 33.03], [-3.59, 6.91, 32.85], [-8.17, 13.5, 32.94], [-3.21, 9.31, 32.73], [5.68, 11.03, 32.64], [-1.04, 1.59, 32.69], [-5.52, 10.26, 32.56], [-6.68, 14.49, 31.53], [0.31, 6.9, 31.2], [0.23, 4.5, 31.35], [5.02, 8.27, 31.24], [-2.16, 10.46, 31.02], [2.34, 13.57, 31.07], [-0.3, 9.17, 31.16], [4.61, 12.84, 30.16], [4.54, 10.46, 30.69], [2.41, 15.91, 30.91], [-1.23, 13.86, 49.09], [-7.52, 11.33, 49.0], [3.33, 4.51, 49.03], [-1.3, 16.2, 48.91], [-3.64, 16.7, 48.85], [1.0, 10.18, 48.88], [5.91, 5.87, 48.59], [-3.38, 14.18, 48.69], [-0.86, 11.57, 48.8], [3.67, 6.8, 48.68], [2.34, 11.18, 47.36], [0.22, 16.75, 47.29], [0.03, 14.23, 47.2], [-4.43, 11.43, 47.06], [-2.23, 10.43, 47.06], [2.4, 3.82, 47.0], [-0.01, 19.14, 46.96], [-4.47, 16.27, 46.73], [-4.63, 13.77, 46.74], [2.52, 6.21, 46.72], [1.11, 10.55, 45.17], [5.88, 6.04, 45.13], [-0.86, 16.34, 45.14], [-1.18, 11.46, 45.03], [-0.8, 13.83, 44.97], [3.83, 7.27, 44.97], [-3.14, 14.23, 44.89], [1.52, 12.87, 44.83], [-5.94, 12.89, 44.81], [-3.21, 16.74, 44.76], [2.4, 16.15, 43.28], [7.16, 6.94, 43.21], [0.34, 9.52, 43.19], [-4.8, 16.05, 43.07], [0.1, 16.9, 42.98], [-4.51, 13.64, 42.98], [-4.22, 11.22, 42.9], [-0.13, 14.48, 42.77], [2.28, 13.8, 42.75], [-2.2, 17.64, 42.68], [3.44, 7.28, 41.2], [-3.11, 14.37, 41.12], [-1.32, 11.11, 41.11], [-5.87, 13.04, 41.04], [0.99, 10.18, 40.97], [-3.62, 16.72, 40.97], [1.4, 12.55, 40.9], [1.1, 17.49, 40.83], [3.57, 4.92, 40.81], [-0.93, 13.46, 40.74], [-2.27, 17.75, 39.26], [-4.4, 13.46, 39.19], [4.67, 7.7, 39.17], [0.23, 14.71, 39.05], [2.41, 3.84, 38.96], [-2.2, 10.37, 38.96], [-4.64, 15.82, 38.88], [0.15, 9.78, 38.74], [-0.01, 17.08, 38.73], [-2.14, 12.79, 38.66], [-3.48, 17.07, 37.18], [1.25, 12.56, 37.1], [-5.5, 13.05, 37.09], [3.42, 4.93, 37.03], [3.83, 7.3, 36.95], [-0.79, 13.82, 36.95], [1.46, 17.49, 36.88], [6.14, 6.36, 36.81], [-1.3, 16.16, 36.79], [1.38, 10.2, 36.72], [-2.22, 12.86, 35.26], [2.54, 3.67, 35.18], [-4.3, 16.01, 35.2], [-0.18, 19.33, 35.02], [-4.52, 13.62, 34.96], [0.13, 16.91, 34.91], [0.43, 14.51, 34.86], [4.5, 7.97, 34.74], [-2.36, 10.54, 34.71], [-6.84, 14.35, 34.67], [-1.16, 13.84, 33.17], [-7.8, 11.18, 32.93], [3.32, 4.59, 33.12], [-1.2, 16.32, 32.97], [-3.6, 16.73, 32.98], [0.98, 10.15, 32.89], [6.06, 6.04, 32.88], [-3.5, 14.27, 32.85], [-1.06, 11.48, 32.77], [3.68, 6.93, 32.67], [2.6, 11.16, 31.5], [0.28, 16.6, 31.08], [0.15, 14.21, 31.28], [-4.2, 11.66, 31.17], [6.98, 7.07, 31.09], [2.47, 3.9, 30.98], [-0.4, 18.83, 30.11], [-4.45, 16.3, 30.91], [-4.61, 13.97, 30.86], [2.48, 6.21, 30.77]], "largest_force_eV_per_A": 0.014}, "notes_on_the_results": {"warnings": ["r²SCAN inverts InSb's bands, at least with spin–orbit coupling, so its shifts are those of its p and s levels at Γ, which were told apart once beforehand. Its edges are less sure for that."]}, "run_times": ["structure search with the learned potential PET-MAD and D3 (320 atoms): 907 s on 16 vCPUs (AMD EPYC).", "r²SCAN+rVV10 potentials and edges of a bulk crystal in our DFT code, 2 runs (2 to 40 atoms): 5 to 14 s each on 16 vCPUs (AMD EPYC).", "HSE06 band edges of a bulk crystal in our DFT code (2 atoms): 6 s on 16 vCPUs (AMD EPYC).", "HSE06 band edges of a bulk crystal in our DFT code (40 atoms): 18 s on 60 vCPUs (AMD EPYC).", "r²SCAN+rVV10 relaxation of a slab in our DFT code, 3 runs (320 atoms): 1,978 to 4,531 s each on 60 vCPUs (AMD EPYC, Intel Xeon).", "r²SCAN+rVV10 single point of a slab in our DFT code, 2 runs (320 atoms): 521 to 626 s each on 60 vCPUs (AMD EPYC).", "r²SCAN+rVV10 relaxation of a slab in our DFT code, 3 runs (120 to 200 atoms): 273 to 1,226 s each on 16 vCPUs (AMD EPYC).", "r²SCAN+rVV10 single point of a slab in our DFT code, 3 runs (120 to 200 atoms): 118 to 265 s each on 16 vCPUs (AMD EPYC)."]}